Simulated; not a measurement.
{"material": "amorphous Si₇₃Y₂₇ oxynitride with 32% N", "family": "silicate, aluminate and oxynitride glasses", "design": {"Al": 0, "Mg": 0, "Sr": 0, "La": 0, "Y": 27, "Sc": 0, "Ta": 0, "Ti": 0, "nitrogen": 32}, "nominal_atomic_percent": {"Si": 27.99, "Y": 10.35, "O": 41.92, "N": 19.73}, "method": "One small cell of this glass, which a learned potential quenched from the melt. r²SCAN in the DFT code relaxed the atoms without spin, in a cell whose volume the potential had set, and HSE06 was run on the result. A gap lies between a cell's highest filled and lowest empty levels at Γ, so tail and defect states count. The formation energy is from the elements' crystals and O₂ and N₂ molecules, with no correction. The quench is many orders of magnitude faster than any real melt's, and the glass has no hydrogen or pores, so a deposited film may be denser or lighter. This composition may crystallise, unmix or lose nitrogen when it is really melted.", "check_against_measurements": "None of these values has been checked against measurements.", "atoms_in_the_cell": {"N": 16, "O": 34, "Si": 23, "Y": 8}, "shows_crystalline_order": false, "formation_energy_ev_per_atom": -2.469, "r2scan_gap_ev": 3.718, "hse06_gap_ev": 4.597, "relaxation": {"converged": true, "steps": 7, "energy_change_ev": -0.133, "largest_force_left_ev_per_angstrom": 0.059}, "structure_from_the_learned_potential": {"cubic_cell_side_angstrom": 10.171, "positions_angstrom": {"N": [[0.279, 4.87, 3.386], [9.217, 4.707, 5.461], [9.467, 7.55, 4.554], [1.389, 2.789, 2.166], [3.725, 9.252, 7.607], [6.458, 0.408, 8.056], [6.743, 1.627, 3.6], [8.59, 10.104, 5.29], [7.636, 2.509, 6.274], [6.817, 8.567, 3.405], [9.272, 0.877, 7.803], [2.797, 7.846, 9.996], [2.29, 0.722, 4.017], [1.761, 9.947, 1.662], [1.447, 0.019, 9.002], [6.85, 0.09, 0.963]], "O": [[7.487, 7.593, 0.81], [4.848, 1.355, 9.878], [6.111, 8.135, 6.81], [5.053, 6.041, 3.186], [0.986, 2.797, 8.67], [9.192, 2.358, 3.998], [5.183, 0.021, 5.505], [0.484, 7.779, 0.287], [6.423, 4.442, 4.953], [8.974, 8.234, 7.48], [3.003, 4.308, 7.464], [1.479, 5.411, 9.132], [8.138, 4.013, 0.974], [2.835, 7.533, 3.679], [3.215, 3.404, 9.964], [8.968, 5.34, 8.866], [5.336, 3.603, 1.377], [5.353, 8.672, 9.498], [6.557, 5.301, 9.568], [8.956, 9.422, 2.557], [1.835, 6.562, 6.639], [2.455, 1.285, 6.771], [3.913, 2.571, 5.025], [7.622, 2.857, 8.873], [4.074, 5.965, 5.494], [0.932, 9.407, 6.461], [4.183, 6.593, 8.074], [7.353, 5.663, 6.849], [9.676, 1.366, 0.25], [1.85, 5.629, 1.382], [7.837, 5.876, 3.351], [2.942, 4.714, 3.431], [1.255, 2.989, 5.302], [3.811, 1.681, 1.997]], "Si": [[5.923, 0.122, 9.715], [3.231, 5.848, 6.933], [1.608, 4.404, 2.444], [2.495, 1.885, 5.253], [4.318, 2.567, 0.65], [0.004, 3.586, 4.514], [3.953, 8.052, 8.8], [0.27, 1.325, 9.032], [7.618, 4.246, 6.012], [5.379, 9.607, 6.961], [9.279, 5.916, 4.046], [7.491, 8.906, 1.771], [2.138, 1.302, 2.379], [9.456, 9.661, 6.799], [1.593, 9.124, 0.212], [1.638, 6.591, 0.12], [2.192, 10.029, 7.443], [7.895, 4.331, 9.551], [2.168, 3.903, 8.819], [7.703, 1.64, 7.767], [8.4, 8.854, 4.08], [3.578, 6.146, 3.884], [7.905, 1.56, 4.821]], "Y": [[8.356, 1.927, 1.743], [5.129, 0.108, 3.451], [6.3, 6.736, 5.025], [9.984, 6.248, 7.155], [1.25, 8.936, 3.713], [7.172, 7.2, 8.59], [6.601, 5.663, 1.583], [5.13, 3.419, 3.637]]}}, "structure_relaxed_by_dft": {"cubic_cell_side_angstrom": 10.171, "positions_angstrom": {"N": [[0.259, 4.877, 3.398], [9.167, 4.699, 5.455], [9.394, 7.517, 4.599], [1.35, 2.798, 2.134], [3.736, 9.26, 7.589], [6.46, 0.41, 8.059], [6.763, 1.658, 3.584], [8.574, 10.106, 5.288], [7.599, 2.51, 6.275], [6.813, 8.576, 3.393], [9.273, 0.897, 7.788], [2.792, 7.875, 9.962], [2.163, 0.747, 4.016], [1.774, 9.981, 1.635], [1.44, 0.016, 8.979], [6.906, 0.072, 0.96]], "O": [[7.498, 7.565, 0.81], [4.851, 1.301, 9.934], [6.111, 8.144, 6.814], [5.016, 6.074, 3.187], [1.007, 2.802, 8.681], [9.211, 2.345, 4.038], [5.206, 0.009, 5.476], [0.514, 7.792, 0.365], [6.405, 4.456, 4.937], [8.966, 8.265, 7.499], [3.036, 4.296, 7.501], [1.536, 5.408, 9.179], [8.176, 4.044, 0.943], [2.757, 7.482, 3.703], [3.238, 3.366, 9.985], [9.004, 5.306, 8.782], [5.361, 3.587, 1.368], [5.374, 8.657, 9.502], [6.599, 5.311, 9.551], [9.001, 9.356, 2.578], [1.849, 6.547, 6.685], [2.453, 1.275, 6.762], [3.897, 2.508, 5.001], [7.639, 2.858, 8.875], [4.058, 5.947, 5.506], [0.925, 9.399, 6.457], [4.204, 6.594, 8.089], [7.301, 5.674, 6.838], [9.688, 1.354, 0.225], [1.87, 5.675, 1.437], [7.803, 5.849, 3.315], [2.93, 4.685, 3.445], [1.27, 3.039, 5.327], [3.808, 1.719, 2.054]], "Si": [[5.961, 0.111, 9.724], [3.242, 5.835, 6.967], [1.587, 4.405, 2.448], [2.457, 1.88, 5.25], [4.34, 2.541, 0.678], [0.0, 3.598, 4.539], [3.968, 8.066, 8.786], [0.276, 1.329, 9.012], [7.575, 4.251, 6.019], [5.391, 9.62, 6.936], [9.228, 5.898, 4.045], [7.525, 8.88, 1.767], [2.126, 1.325, 2.383], [9.461, 9.676, 6.787], [1.597, 9.146, 0.196], [1.66, 6.6, 0.143], [2.191, 10.014, 7.426], [7.933, 4.343, 9.522], [2.194, 3.892, 8.855], [7.697, 1.652, 7.764], [8.38, 8.844, 4.096], [3.544, 6.127, 3.896], [7.903, 1.568, 4.826]], "Y": [[8.447, 1.981, 1.761], [5.193, 0.13, 3.418], [6.282, 6.731, 5.005], [9.969, 6.302, 7.077], [1.209, 8.941, 3.634], [7.183, 7.212, 8.58], [6.582, 5.636, 1.559], [5.09, 3.42, 3.64]]}}, "run_times": ["a learned potential's quench at 7 K/ps in LAMMPS, 4 melts to a run, 4 runs (399 atoms): 4,388 to 5,179 s each on 4 vCPUs (AMD EPYC).", "a learned potential's quench of 6 small cells in LAMMPS (81 atoms): 255 s on 4 vCPUs (AMD EPYC).", "r²SCAN relaxation, 6 runs (78 to 81 atoms): 38 to 63 s each on 16 vCPUs (AMD EPYC, Intel Xeon).", "r²SCAN single point, 6 runs (78 to 81 atoms): 6 to 14 s each on 16 vCPUs (AMD EPYC, Intel Xeon).", "HSE06 single point, 6 runs (78 to 81 atoms): 14 to 34 s each on 16 vCPUs (Intel Xeon)."]}